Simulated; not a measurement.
{"series": "Selective deposition: Hf(NMe₂)₄ [tetrakis(dimethylamido)hafnium] on a layer of Et₂S [diethyl sulfide] on each surface", "what_changes": "the surface", "about": "These values are gathered from the members' own records, and the series may have further members that aren't given here. A pair of members is compared in the methods that have both. The methods disagree on it if two put it in opposite orders, each by more than any stated margin, and it's otherwise too close to tell if one is within that margin. Signs are counted likewise. A percentage is null where the mean size is within the margin. Agreement between methods doesn't show that they're right.", "quantities": [{"quantity": "the whole precursor's adsorption energy on the full layer, in eV", "methods_and_checks": ["Plane-wave PAW DFT on slabs in the DFT code. Learned potentials proposed the structures, r²SCAN+rVV10 converged them, and any other method is a single point on those. Energies have no zero-point terms. Each member has the fastest of its searched reactions, by transition-state theory at 250 °C and 10 Pa, so the sort can change along the series. A product can fall back until its by-product leaves, or until a further step uses it up, which is assumed to take a second. An H atom that splits off an arriving molecule on a metal is assumed not to return. The layer is one packing in a small periodic cell, on an ideal slab, and a missing molecule repeats in every cell. A real layer has a range of gaps, and boundaries and dirt, and can spread aside to make room. A co-reactant can also change it, as by hydrolysing a silane's remaining ligands. So these numbers don't say whether a real film grows. No barrier in a layer has been checked against a measurement. Forty cases on layers were searched again, from another seed and with twice the effort. In r²SCAN+rVV10, 76 bound states moved by 0.06 eV on average (5% of the binding), and three were lower by 0.2 to 0.9 eV. 126 reactions' tops moved by 0.15 eV (13% of their mean distance from the gas's level): 12 were lower by 0.2 to 1.3 eV, and 14 higher by 0.2 to 1.0. So the fastest rate at 250 °C moved over a hundredfold on 17 of 75 faces. Both searches share their potentials and their rules for sites, and can miss the same path. These are calculated steps on ideal slabs, and no forecast of whether or where a film grows, even where the methods agree. A rule that we built on such steps called 22 of 50 published cases of selective deposition rightly (44%), where always saying “no selectivity” gets 25."], "members": [{"member": "bare Cu(111)", "r²SCAN+rVV10": -0.76, "rev-vdW-DF2": -0.64, "optB88-vdW": -0.93}, {"member": "bare Ru(0001)", "r²SCAN+rVV10": -0.89, "rev-vdW-DF2": -0.74, "optB88-vdW": -1.06}, {"member": "bare W(110)", "r²SCAN+rVV10": -0.77, "rev-vdW-DF2": -0.63, "optB88-vdW": -0.94}], "agreement": {"margin": 0.1, "all methods": {"on_each_member's_sign": {"agree": 3, "disagree": 0}, "on_each_pair's_order": {"agree": 1, "disagree": 0, "too_close_to_tell": 2}}, "rev-vdW-DF2 against r²SCAN+rVV10": {"on_each_member's_sign": {"agree": 3, "disagree": 0}, "on_each_pair's_order": {"agree": 1, "disagree": 0, "too_close_to_tell": 2}, "mean_difference": 0.137, "mean_absolute_difference_as_percent_of_the_mean_size": 16.9, "mean_absolute_difference_in_changes_between_members_as_percent_of_their_mean_size": null}, "optB88-vdW against r²SCAN+rVV10": {"on_each_member's_sign": {"agree": 3, "disagree": 0}, "on_each_pair's_order": {"agree": 2, "disagree": 0, "too_close_to_tell": 1}, "mean_difference": -0.17, "mean_absolute_difference_as_percent_of_the_mean_size": 21.1, "mean_absolute_difference_in_changes_between_members_as_percent_of_their_mean_size": null}}}, {"quantity": "the energy of the fastest reaction's top on the full layer, from the reactants, in eV", "methods_and_checks": ["Plane-wave PAW DFT on slabs in the DFT code. Learned potentials proposed the structures, r²SCAN+rVV10 converged them, and any other method is a single point on those. Energies have no zero-point terms. Each member has the fastest of its searched reactions, by transition-state theory at 250 °C and 10 Pa, so the sort can change along the series. A product can fall back until its by-product leaves, or until a further step uses it up, which is assumed to take a second. An H atom that splits off an arriving molecule on a metal is assumed not to return. The layer is one packing in a small periodic cell, on an ideal slab, and a missing molecule repeats in every cell. A real layer has a range of gaps, and boundaries and dirt, and can spread aside to make room. A co-reactant can also change it, as by hydrolysing a silane's remaining ligands. So these numbers don't say whether a real film grows. No barrier in a layer has been checked against a measurement. Forty cases on layers were searched again, from another seed and with twice the effort. In r²SCAN+rVV10, 76 bound states moved by 0.06 eV on average (5% of the binding), and three were lower by 0.2 to 0.9 eV. 126 reactions' tops moved by 0.15 eV (13% of their mean distance from the gas's level): 12 were lower by 0.2 to 1.3 eV, and 14 higher by 0.2 to 1.0. So the fastest rate at 250 °C moved over a hundredfold on 17 of 75 faces. Both searches share their potentials and their rules for sites, and can miss the same path. These are calculated steps on ideal slabs, and no forecast of whether or where a film grows, even where the methods agree. A rule that we built on such steps called 22 of 50 published cases of selective deposition rightly (44%), where always saying “no selectivity” gets 25."], "members": [{"member": "bare Cu(111)", "note": "Hf(NMe₂)₄ → C₈H₂₃HfN₄* + H*, by C–H scission. Its product has a HfC₈H₂₃N₄ with no bond to the face or the layer. Whether that would stay wasn't calculated. Somewhere on its path inhibitors have moved across the face, with no barrier calculated for that.", "r²SCAN+rVV10": 0.76, "rev-vdW-DF2": 1.04, "optB88-vdW": 0.81}, {"member": "bare Ru(0001)", "note": "Hf(NMe₂)₄ → C₈H₂₃HfN₄* + H*, by C–H scission. Somewhere on its path inhibitors have moved across the face, with no barrier calculated for that.", "r²SCAN+rVV10": 0.22, "rev-vdW-DF2": 0.53, "optB88-vdW": 0.23}, {"member": "bare W(110)", "note": "Hf(NMe₂)₄ → C₈H₂₃HfN₄* + H*, by C–H scission. Somewhere on its path inhibitors have moved across the face, with no barrier calculated for that.", "r²SCAN+rVV10": 0.68, "rev-vdW-DF2": 0.91, "optB88-vdW": 0.68}], "agreement": {"margin": 0.1, "all methods": {"on_each_member's_sign": {"agree": 3, "disagree": 0}, "on_each_pair's_order": {"agree": 2, "disagree": 0, "too_close_to_tell": 1}}, "rev-vdW-DF2 against r²SCAN+rVV10": {"on_each_member's_sign": {"agree": 3, "disagree": 0}, "on_each_pair's_order": {"agree": 2, "disagree": 0, "too_close_to_tell": 1}, "mean_difference": 0.273, "mean_absolute_difference_as_percent_of_the_mean_size": 49.4, "mean_absolute_difference_in_changes_between_members_as_percent_of_their_mean_size": 14.8}, "optB88-vdW against r²SCAN+rVV10": {"on_each_member's_sign": {"agree": 3, "disagree": 0}, "on_each_pair's_order": {"agree": 2, "disagree": 0, "too_close_to_tell": 1}, "mean_difference": 0.02, "mean_absolute_difference_as_percent_of_the_mean_size": 3.6, "mean_absolute_difference_in_changes_between_members_as_percent_of_their_mean_size": 9.3}}}, {"quantity": "the whole precursor's adsorption energy on the layer with one molecule missing, in eV", "methods_and_checks": ["Plane-wave PAW DFT on slabs in the DFT code. Learned potentials proposed the structures, r²SCAN+rVV10 converged them, and any other method is a single point on those. Energies have no zero-point terms. Each member has the fastest of its searched reactions, by transition-state theory at 250 °C and 10 Pa, so the sort can change along the series. A product can fall back until its by-product leaves, or until a further step uses it up, which is assumed to take a second. An H atom that splits off an arriving molecule on a metal is assumed not to return. The layer is one packing in a small periodic cell, on an ideal slab, and a missing molecule repeats in every cell. A real layer has a range of gaps, and boundaries and dirt, and can spread aside to make room. A co-reactant can also change it, as by hydrolysing a silane's remaining ligands. So these numbers don't say whether a real film grows. No barrier in a layer has been checked against a measurement. Forty cases on layers were searched again, from another seed and with twice the effort. In r²SCAN+rVV10, 76 bound states moved by 0.06 eV on average (5% of the binding), and three were lower by 0.2 to 0.9 eV. 126 reactions' tops moved by 0.15 eV (13% of their mean distance from the gas's level): 12 were lower by 0.2 to 1.3 eV, and 14 higher by 0.2 to 1.0. So the fastest rate at 250 °C moved over a hundredfold on 17 of 75 faces. Both searches share their potentials and their rules for sites, and can miss the same path. These are calculated steps on ideal slabs, and no forecast of whether or where a film grows, even where the methods agree. A rule that we built on such steps called 22 of 50 published cases of selective deposition rightly (44%), where always saying “no selectivity” gets 25."], "members": [{"member": "bare Cu(111)", "r²SCAN+rVV10": -1.04, "rev-vdW-DF2": -0.85, "optB88-vdW": -1.19}, {"member": "bare Ru(0001)", "r²SCAN+rVV10": -1.27, "rev-vdW-DF2": -1.02, "optB88-vdW": -1.36}, {"member": "bare W(110)", "r²SCAN+rVV10": -0.98, "rev-vdW-DF2": -0.8, "optB88-vdW": -1.11}], "agreement": {"margin": 0.1, "all methods": {"on_each_member's_sign": {"agree": 3, "disagree": 0}, "on_each_pair's_order": {"agree": 2, "disagree": 0, "too_close_to_tell": 1}}, "rev-vdW-DF2 against r²SCAN+rVV10": {"on_each_member's_sign": {"agree": 3, "disagree": 0}, "on_each_pair's_order": {"agree": 2, "disagree": 0, "too_close_to_tell": 1}, "mean_difference": 0.207, "mean_absolute_difference_as_percent_of_the_mean_size": 18.8, "mean_absolute_difference_in_changes_between_members_as_percent_of_their_mean_size": 24.1}, "optB88-vdW against r²SCAN+rVV10": {"on_each_member's_sign": {"agree": 3, "disagree": 0}, "on_each_pair's_order": {"agree": 2, "disagree": 0, "too_close_to_tell": 1}, "mean_difference": -0.123, "mean_absolute_difference_as_percent_of_the_mean_size": 11.2, "mean_absolute_difference_in_changes_between_members_as_percent_of_their_mean_size": 20.7}}}, {"quantity": "the energy of the fastest reaction's top on the layer with one molecule missing, from the reactants, in eV", "methods_and_checks": ["Plane-wave PAW DFT on slabs in the DFT code. Learned potentials proposed the structures, r²SCAN+rVV10 converged them, and any other method is a single point on those. Energies have no zero-point terms. Each member has the fastest of its searched reactions, by transition-state theory at 250 °C and 10 Pa, so the sort can change along the series. A product can fall back until its by-product leaves, or until a further step uses it up, which is assumed to take a second. An H atom that splits off an arriving molecule on a metal is assumed not to return. The layer is one packing in a small periodic cell, on an ideal slab, and a missing molecule repeats in every cell. A real layer has a range of gaps, and boundaries and dirt, and can spread aside to make room. A co-reactant can also change it, as by hydrolysing a silane's remaining ligands. So these numbers don't say whether a real film grows. No barrier in a layer has been checked against a measurement. Forty cases on layers were searched again, from another seed and with twice the effort. In r²SCAN+rVV10, 76 bound states moved by 0.06 eV on average (5% of the binding), and three were lower by 0.2 to 0.9 eV. 126 reactions' tops moved by 0.15 eV (13% of their mean distance from the gas's level): 12 were lower by 0.2 to 1.3 eV, and 14 higher by 0.2 to 1.0. So the fastest rate at 250 °C moved over a hundredfold on 17 of 75 faces. Both searches share their potentials and their rules for sites, and can miss the same path. These are calculated steps on ideal slabs, and no forecast of whether or where a film grows, even where the methods agree. A rule that we built on such steps called 22 of 50 published cases of selective deposition rightly (44%), where always saying “no selectivity” gets 25."], "members": [{"member": "bare Cu(111)", "note": "Hf(NMe₂)₄ → C₈H₂₃HfN₄* + H*, by C–H scission.", "r²SCAN+rVV10": 0.05, "rev-vdW-DF2": 0.3, "optB88-vdW": 0.0}, {"member": "bare Ru(0001)", "note": "Hf(NMe₂)₄ → C₈H₂₃HfN₄* + H*, by C–H scission. Somewhere on its path inhibitors have moved across the face, with no barrier calculated for that.", "r²SCAN+rVV10": -1.1, "rev-vdW-DF2": -0.42, "optB88-vdW": -0.49}, {"member": "bare W(110)", "note": "Hf(NMe₂)₄ → C₈H₂₃HfN₄* + H*, by C–H scission. Somewhere on its path inhibitors have moved across the face, with no barrier calculated for that.", "r²SCAN+rVV10": -0.41, "rev-vdW-DF2": -0.25, "optB88-vdW": -0.48}], "agreement": {"margin": 0.1, "all methods": {"on_each_member's_sign": {"agree": 2, "disagree": 0, "too_close_to_tell": 1}, "on_each_pair's_order": {"agree": 2, "disagree": 0, "too_close_to_tell": 1}}, "rev-vdW-DF2 against r²SCAN+rVV10": {"on_each_member's_sign": {"agree": 2, "disagree": 0, "too_close_to_tell": 1}, "on_each_pair's_order": {"agree": 3, "disagree": 0}, "mean_difference": 0.363, "mean_absolute_difference_as_percent_of_the_mean_size": 69.9, "mean_absolute_difference_in_changes_between_members_as_percent_of_their_mean_size": 45.2}, "optB88-vdW against r²SCAN+rVV10": {"on_each_member's_sign": {"agree": 2, "disagree": 0, "too_close_to_tell": 1}, "on_each_pair's_order": {"agree": 2, "disagree": 0, "too_close_to_tell": 1}, "mean_difference": 0.163, "mean_absolute_difference_as_percent_of_the_mean_size": 46.8, "mean_absolute_difference_in_changes_between_members_as_percent_of_their_mean_size": 59.1}}}]}